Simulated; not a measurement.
{"material": "P-6m2 WN(0001) on Pnma SrCO₃(100)", "family": "metals on semiconductors and insulators", "design": {"substrate": "SrCO3", "film": "WN", "fit": 1}, "method": "One abrupt interface between two stoichiometric slabs in vacuum, at 0 K, with the film strained to the substrate. Indices are on the axes of each space group's standard setting. Each crystal was relaxed beforehand in r²SCAN+rVV10 in VASP. The learned potential PET-MAD ranked its faces and endings, and with D3 chose the arrangement, and but for magnetic metals and some other magnets set the film's thinning and inner displacements and each slab's far face, which DFT holds as they are. r²SCAN+rVV10 in our DFT code (PAW, 480 eV, dipole correction) relaxed up to 6 Å on each side of the interface, and the same atoms of each slab alone, for up to three pairs of endings. The values are those of the pair with the highest work of separation less the cost of its two cuts, which is the potential's less what the bare slabs gain in DFT. Band edges are those of the unstrained bulk crystals in HSE06, plus any spin–orbit shift from r²SCAN in VASP, lined up by the atoms' potentials in each slab's middle, and followed to the interface along any field there.", "check_against_measurements": {"summary": "The barriers were compared with published measurements on 249 pairs, whatever face was measured and with a pair's two barriers related by its measured gap, and were 0.45 eV off for electrons and 0.53 for holes (root mean square), with the largest misses on wide gaps. Their differences between two substrates under one metal beat predicting none, though for electrons only narrowly without the gaps of over 5 eV, but those between two metals on one substrate didn't: they were 0.44 eV off against 0.38, though 70% of those measured at 0.2 eV or more had the right sign. The works were compared with those of 62 pairs, mostly from liquid drops on ceramics or glass and then raised by 28% (the median by which the solid metals' calculated surface energies exceed their liquids' measured surface tensions), and were 0.76 J/m² too high on average, most of all on nitrides, SiC and diamond, and their differences were worse than predicting none (1.04 against 0.54 J/m²). The dipole is unchecked. Where two metals' barriers were calculated to differ by 0.65 eV or more, the measured difference was typically a third of that, so a ranking of metals is the calculation's, and may not hold in real contacts. The 25 electron barriers that were calculated at 0.6 eV or less, with 1.5 eV or more for holes, were 0.5 eV too low on average. About a fifth of the library was added after this comparison: most of its magnets, ordered alloys and semimetals, every crystal of over 24 atoms, and those with Pr, Nd or a noble gas. Eleven electron barriers with those metals, seven of them Cr's, were then 0.77 eV off, or 0.43 without Cr on BN, which was 2.2 eV too low. Three more were stopped unfinished.", "properties": {"electron barrier": {"bar": "missed, with an error in a change of substrate of 0.63 eV, against a bar of 0.40 and 1.31 for predicting no change", "least_change_taken_as_resolved": "0.65 eV"}, "hole barrier": {"bar": "missed, with an error in a change of substrate of 0.80 eV, against a bar of 0.40 and 1.71 for predicting no change", "least_change_taken_as_resolved": "0.8 eV"}}, "failed": {"a barrier's change between two metals on one substrate": "an error of 0.44 eV, against a bar of 0.40 and 0.38 for predicting no change", "work of separation": "an error in a change of 1.04 J/m², against a bar of 0.45 and 0.54 for predicting no change"}}, "known_limit": "Against measurements of liquid metals on crystals with a gap, this method's works of separation did worse than predicting no change. They are those of ideal, clean faces, and can be many times the measured ones, above all on diamond, SiC and nitrides.", "warnings": ["Nothing tests how far the two crystals would react in time, or whether this interface could be grown. Other faces, endings or oxygen contents can give very different values."], "substrate": {"formula": "SrCO3", "space_group": "Pnma", "lattice_lengths_A": [5.914, 5.107, 8.407], "face": "(100)", "cells_in_the_ending": 1, "outer_planes_before_relaxing": "CO₃, Sr₂ at 1.0 Å, CO₃ at 1.9 Å, CO₃ at 3.0 Å", "on_the_relaxed_bare_face": "each element's outermost atom lies at a depth of 0.0 Å for C, 0.0 Å for O and 0.8 Å for Sr", "hse06_gap_eV": 6.4, "r2scan_rvv10_gap_without_spin_orbit_coupling_eV": 5.05, "spin_orbit_coupling_included": true, "bare_ionisation_energy_eV": 7.28, "bare_electron_affinity_eV": 0.88}, "film": {"formula": "WN", "space_group": "P-6m2", "lattice_lengths_A": [2.845, 2.845, 2.888], "face": "(0001)", "cells_in_the_ending": 1, "outer_planes_before_relaxing": "W, N at 1.4 Å, W at 2.9 Å", "on_the_relaxed_bare_face": "each element's outermost atom lies at a depth of 0.0 Å for W and 1.4 Å for N", "note": "The lattice lengths are the unstrained crystal's, and the bare levels the strained film's.", "bare_work_function_eV": 5.25}, "fit": "6 cells of WN(0001) on 1 of SrCO₃(100), with [10-10] along [010], in 42.9 Å² and 118 atoms; the film is strained by +3.6% and −1.5% in the plane and −0.7% along its normal", "values": {"electron_barrier_eV": 2.37, "hole_barrier_eV": 4.04, "work_of_separation_J_per_m2": 1.44, "shortest_distance_across_A": 2.07, "interface_dipole_eV": 2.0}, "standard_errors": {}, "definitions": {"electron_barrier_eV": "The substrate's conduction edge less the Fermi level.", "hole_barrier_eV": "The Fermi level less the substrate's valence edge.", "work_of_separation_J_per_m2": "The energy to part the interface into two relaxed slabs, with the film still strained.", "shortest_distance_across_A": "The shortest distance between an atom of the substrate and one of the film.", "interface_dipole_eV": "How far joining raises the film's levels against the substrate's, from where a common vacuum level puts them."}, "search": ["the learned potential PET-MAD, with D3's dispersion, relaxed 32 placings of 2 pairs of endings, and has a work of separation of 1.22 J/m² for this one", "SrCO₃ ends, before relaxing and in one cell of its face, in CO₃, Sr₂ at 1.0 Å, CO₃ at 1.9 Å, CO₃ at 3.0 Å", "WN ends, before relaxing and in one cell of its face, in W, N at 1.4 Å, W at 2.9 Å"], "other_endings": ["in the same DFT with WN ending in N, W at 1.4 Å, N at 2.9 Å, which ranks 0.99 J/m² behind: electron barrier 5.53 eV, hole barrier 0.88 eV, dipole +0.65 eV and work of separation 0.44 J/m², with a bare work function of 7.06 eV for WN and N–C nearest across (its joined cell's furthest atom, of N, moved 0.37 Å; less sure, for a field in a slab)"], "bonding": "shortest distance across 2.07 Å (W–O, the film's atom first); contacts within 1.17 times their covalent radii and 0.7 Å of both atoms' shortest: W–O 7.0 per nm² at 2.07–2.09 Å, W–C 7.0 per nm² at 2.40–2.41 Å, W–Sr 7.0 per nm² at 3.60–3.73 Å", "structure": {"cell_A": [[5.107, 0.0, 0.0], [0.0, 8.407, 0.0], [0.0, 0.0, 44.8]], "symbols": "C O O O Sr Sr O O O C C O O O Sr Sr O O O C C O O O Sr Sr O O O C C O O O Sr Sr O O O C C O O O Sr Sr O O O C C O O O Sr Sr O O O C C O O O Sr Sr O O O C N W N W N W N W N W N W N W N W N W N W N W N W N W N W N W N W N W N W N W N W N W N W N W N W", "substrate_atoms": 70, "positions_from_the_learned_potential_A": [[1.28, 2.13, 6.62], [0.17, 2.79, 6.66], [2.39, 2.79, 6.68], [1.28, 0.85, 6.61], [1.28, 4.83, 7.63], [3.83, 0.88, 7.46], [3.83, 5.0, 8.41], [4.94, 6.92, 8.33], [2.72, 6.92, 8.33], [3.83, 6.29, 8.38], [1.28, 2.18, 9.55], [0.16, 1.54, 9.53], [2.39, 1.54, 9.54], [1.28, 3.46, 9.65], [1.28, 7.73, 10.37], [3.83, 3.51, 10.52], [3.83, 7.68, 11.31], [4.94, 5.75, 11.39], [2.72, 5.75, 11.38], [3.83, 6.4, 11.38], [1.28, 2.03, 12.46], [0.16, 2.68, 12.46], [2.4, 2.68, 12.46], [1.28, 0.74, 12.53], [1.28, 4.91, 13.38], [3.83, 0.7, 13.46], [3.83, 4.94, 14.31], [4.95, 6.88, 14.37], [2.71, 6.88, 14.37], [3.83, 6.23, 14.37], [1.28, 2.18, 15.42], [0.16, 1.53, 15.42], [2.4, 1.53, 15.42], [1.28, 3.46, 15.48], [1.28, 7.7, 16.33], [3.83, 3.5, 16.41], [3.83, 7.67, 17.27], [4.95, 5.73, 17.33], [2.71, 5.73, 17.33], [3.83, 6.38, 17.33], [1.28, 2.03, 18.38], [0.16, 2.68, 18.38], [2.4, 2.68, 18.38], [1.28, 0.74, 18.44], [1.28, 4.91, 19.29], [3.83, 0.7, 19.37], [3.83, 4.94, 20.22], [4.95, 6.88, 20.28], [2.71, 6.88, 20.28], [3.83, 6.23, 20.28], [1.28, 2.16, 21.36], [0.17, 1.51, 21.38], [2.39, 1.51, 21.37], [1.28, 3.44, 21.41], [1.28, 7.68, 22.23], [3.83, 3.49, 22.25], [3.8, 7.65, 23.29], [4.97, 5.74, 23.32], [2.74, 5.69, 23.28], [3.84, 6.37, 23.32], [1.21, 1.98, 24.29], [0.1, 2.64, 24.3], [2.32, 2.63, 24.22], [1.21, 0.71, 24.43], [1.34, 4.76, 25.12], [3.72, 0.81, 25.29], [4.38, 5.02, 26.38], [4.69, 7.27, 26.41], [2.57, 6.42, 26.42], [3.88, 6.23, 26.7], [3.75, 6.2, 38.19], [2.1, 6.19, 37.08], [3.87, 6.19, 35.53], [2.2, 6.19, 34.18], [3.87, 6.19, 32.77], [2.17, 6.19, 31.32], [3.85, 6.19, 29.92], [2.22, 6.22, 28.46], [3.75, 0.59, 38.19], [2.1, 0.59, 37.08], [3.87, 0.59, 35.53], [2.2, 0.59, 34.18], [3.88, 0.59, 32.77], [2.19, 0.57, 31.32], [3.91, 0.55, 29.98], [2.21, 0.67, 28.59], [1.2, 7.6, 38.19], [4.65, 7.6, 37.08], [1.31, 7.59, 35.53], [4.75, 7.59, 34.18], [1.33, 7.59, 32.77], [4.73, 7.57, 31.34], [1.28, 7.55, 29.94], [4.8, 7.64, 28.45], [3.75, 3.39, 38.19], [2.1, 3.39, 37.08], [3.87, 3.39, 35.53], [2.2, 3.39, 34.18], [3.88, 3.39, 32.77], [2.19, 3.42, 31.32], [3.89, 3.43, 29.97], [2.17, 3.32, 28.54], [1.2, 1.99, 38.19], [4.65, 1.99, 37.08], [1.31, 1.99, 35.53], [4.75, 1.99, 34.18], [1.33, 1.99, 32.77], [4.74, 1.99, 31.33], [1.32, 2.0, 30.02], [4.76, 1.98, 28.57], [1.2, 4.8, 38.19], [4.65, 4.79, 37.08], [1.31, 4.79, 35.53], [4.75, 4.79, 34.18], [1.33, 4.79, 32.77], [4.73, 4.81, 31.33], [1.27, 4.83, 29.91], [4.74, 4.72, 28.43]], "relaxed_positions_A": [[1.28, 2.13, 6.62], [0.17, 2.79, 6.66], [2.39, 2.79, 6.68], [1.28, 0.85, 6.61], [1.28, 4.83, 7.63], [3.83, 0.88, 7.46], [3.83, 5.0, 8.41], [4.94, 6.92, 8.33], [2.72, 6.92, 8.33], [3.83, 6.29, 8.38], [1.28, 2.18, 9.55], [0.16, 1.54, 9.53], [2.39, 1.54, 9.54], [1.28, 3.46, 9.65], [1.28, 7.73, 10.37], [3.83, 3.51, 10.52], [3.83, 7.68, 11.31], [4.94, 5.75, 11.39], [2.72, 5.75, 11.38], [3.83, 6.4, 11.38], [1.28, 2.03, 12.46], [0.16, 2.68, 12.46], [2.4, 2.68, 12.46], [1.28, 0.74, 12.53], [1.28, 4.91, 13.38], [3.83, 0.7, 13.46], [3.83, 4.94, 14.31], [4.95, 6.88, 14.37], [2.71, 6.88, 14.37], [3.83, 6.23, 14.37], [1.28, 2.18, 15.42], [0.16, 1.53, 15.42], [2.4, 1.53, 15.42], [1.28, 3.46, 15.48], [1.28, 7.7, 16.33], [3.83, 3.5, 16.41], [3.83, 7.67, 17.27], [4.95, 5.73, 17.33], [2.71, 5.73, 17.33], [3.83, 6.38, 17.33], [1.28, 2.03, 18.38], [0.16, 2.68, 18.38], [2.4, 2.68, 18.38], [1.28, 0.74, 18.44], [1.28, 4.91, 19.29], [3.83, 0.7, 19.37], [3.83, 4.94, 20.22], [4.95, 6.88, 20.28], [2.71, 6.88, 20.28], [3.83, 6.23, 20.28], [1.28, 2.15, 21.33], [0.16, 1.5, 21.34], [2.39, 1.51, 21.33], [1.27, 3.44, 21.37], [1.28, 7.67, 22.29], [3.83, 3.49, 22.3], [3.81, 7.64, 23.24], [4.96, 5.73, 23.3], [2.74, 5.69, 23.26], [3.84, 6.36, 23.3], [1.22, 1.98, 24.27], [0.1, 2.62, 24.27], [2.33, 2.64, 24.2], [1.23, 0.71, 24.38], [1.34, 4.75, 25.17], [3.73, 0.8, 25.31], [4.35, 5.02, 26.33], [4.71, 7.26, 26.35], [2.57, 6.46, 26.34], [3.87, 6.24, 26.67], [3.76, 6.22, 38.16], [2.11, 6.22, 37.05], [3.88, 6.22, 35.5], [2.21, 6.22, 34.15], [3.87, 6.22, 32.75], [2.18, 6.21, 31.28], [3.86, 6.22, 29.86], [2.2, 6.27, 28.39], [3.76, 0.62, 38.16], [2.11, 0.62, 37.05], [3.88, 0.62, 35.5], [2.21, 0.62, 34.15], [3.86, 0.62, 32.74], [2.22, 0.6, 31.29], [3.91, 0.56, 29.93], [2.23, 0.68, 28.59], [1.21, 7.62, 38.16], [4.66, 7.62, 37.05], [1.32, 7.62, 35.5], [4.76, 7.62, 34.15], [1.32, 7.63, 32.74], [4.72, 7.6, 31.31], [1.27, 7.58, 29.88], [4.82, 7.63, 28.38], [3.76, 3.42, 38.16], [2.11, 3.42, 37.05], [3.88, 3.42, 35.5], [2.21, 3.42, 34.15], [3.86, 3.42, 32.74], [2.2, 3.45, 31.28], [3.88, 3.47, 29.92], [2.17, 3.37, 28.54], [1.21, 2.02, 38.16], [4.66, 2.02, 37.05], [1.32, 2.02, 35.5], [4.76, 2.02, 34.15], [1.32, 2.02, 32.74], [4.7, 2.03, 31.29], [1.28, 2.03, 29.98], [4.8, 2.01, 28.55], [1.21, 4.82, 38.16], [4.66, 4.82, 37.05], [1.32, 4.82, 35.5], [4.76, 4.82, 34.15], [1.32, 4.81, 32.74], [4.73, 4.85, 31.3], [1.26, 4.87, 29.83], [4.71, 4.75, 28.37]], "largest_force_eV_per_A": 0.079}, "run_times": ["structure search with the learned potential PET-MAD and D3 (118 atoms): 479 s on 16 vCPUs (AMD EPYC).", "r²SCAN+rVV10 potentials and edges of a bulk crystal in our DFT code (20 atoms): 7 s on 16 vCPUs (AMD EPYC).", "HSE06 band edges of a bulk crystal in our DFT code (20 atoms): 9 s on 16 vCPUs (AMD EPYC).", "r²SCAN+rVV10 relaxation of a slab in our DFT code, 5 runs (48 to 118 atoms): 31 to 959 s each on 16 vCPUs (AMD EPYC).", "r²SCAN+rVV10 single point of a slab in our DFT code, 5 runs (48 to 118 atoms): 14 to 207 s each on 16 vCPUs (AMD EPYC)."]}